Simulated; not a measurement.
{"material": "P2₁/c Bi₂O₃(11-1) on P4₂/nmc ZrO₂(101)", "family": "junctions of semiconductors and insulators", "design": {"substrate": "ZrO2 P4_2/nmc", "film": "Bi2O3", "fit": 1}, "method": "One abrupt interface between two stoichiometric slabs in vacuum, at 0 K, with the film strained to the substrate. Indices are on the axes of each space group's standard setting. Each crystal was relaxed beforehand in r²SCAN+rVV10 in VASP. The learned potential PET-MAD ranked its faces and endings, and with D3 chose the arrangement, and but for magnetic metals and some other magnets set the film's thinning and inner displacements and each slab's far face, which DFT holds as they are. r²SCAN+rVV10 in our DFT code (PAW, 480 eV, dipole correction) relaxed up to 6 Å on each side of the interface, and the same atoms of each slab alone, for up to three pairs of endings. The values are those of the pair with the highest work of separation less the cost of its two cuts, which is the potential's less what the bare slabs gain in DFT. Band edges are those of the unstrained bulk crystals in HSE06, plus any spin–orbit shift, lined up by the atoms' potentials in each slab's middle, and followed to the interface along any field there. The spin–orbit shifts of Bi₂O₃ are HSE06's own, on that build. They're how far the whole zone's edges move, against the mean potential, when the coupling is turned on. The spin–orbit shifts of ZrO₂ are from r²SCAN in VASP.", "check_against_measurements": {"summary": "The valence offsets were compared with published measurements on 103 pairs, whatever face was measured, and the conduction offsets on 40, many of them derived from measured gaps. They were 0.91 and 0.93 eV off (root mean square). Half of the valence offsets were within 0.38 eV, but 19 missed by over 1 eV, and the worst by 3.9 eV. Sorted afterwards, those with a face that is said to be made neutral by a partly filled plane, or with a warning of a field, did no better than predicting no change, and those with a gap of over 6 eV were about 1.2 eV off. The work and the dipole are unchecked. About a fifth of the library was added after this comparison: most of its magnets, ordered alloys and semimetals, every crystal of over 24 atoms, and those with Pr, Nd or a noble gas.", "properties": {"valence offset": {"bar": "missed, with a mean error in a change of 0.92 eV, against a bar of 0.35 and 1.76 for predicting no change", "least_change_taken_as_resolved": "0.95 eV"}, "conduction offset": {"bar": "missed, with a mean error in a change of 0.70 eV, against a bar of 0.35 and 1.42 for predicting no change", "least_change_taken_as_resolved": "0.95 eV"}}}, "warnings": ["Nothing tests how far the two crystals would react in time, or whether this interface could be grown. Other faces, endings or oxygen contents can give very different values."], "caution": "Some of these results are doubtful; see the notes after them.", "substrate": {"formula": "ZrO2", "space_group": "P4_2/nmc", "lattice_lengths_A": [3.596, 3.596, 5.201], "face": "(101)", "cells_in_the_ending": 1, "outer_planes_before_relaxing": "O₂, Zr₂ at 0.9 Å, O₂ at 1.6 Å, O₂ at 3.1 Å", "on_the_relaxed_bare_face": "each element's outermost atom lies at a depth of 0.0 Å for O and 0.8 Å for Zr", "hse06_gap_eV": 5.69, "r2scan_rvv10_gap_without_spin_orbit_coupling_eV": 4.58, "spin_orbit_coupling_included": true, "bare_ionisation_energy_eV": 8.27, "bare_electron_affinity_eV": 2.57}, "film": {"formula": "Bi2O3", "space_group": "P2_1/c", "lattice_lengths_A": [5.869, 8.058, 7.445], "face": "(11-1)", "cells_in_the_ending": 1, "outer_planes_before_relaxing": "Bi₂O, BiO₃ at 0.6 Å, O at 0.9 Å, BiO at 1.4 Å", "on_the_relaxed_bare_face": "each element's outermost atom lies at a depth of 0.0 Å for O and 0.1 Å for Bi", "note": "The lattice lengths are the unstrained crystal's, and the bare levels the strained film's.", "hse06_gap_eV": 2.94, "r2scan_rvv10_gap_without_spin_orbit_coupling_eV": 2.6, "spin_orbit_coupling_included": true, "bare_ionisation_energy_eV": 5.67, "bare_electron_affinity_eV": 2.73}, "fit": "1 cell of Bi₂O₃(11-1) on 3 of ZrO₂(101), with [101] along [1-1-1], in 68.2 Å² and 226 atoms; the film is strained by −1.3% and −4.8% in the plane and +2.8% along its normal", "values": {"valence_offset_eV": 1.45, "conduction_offset_eV": -1.3, "work_of_separation_J_per_m2": 1.05, "shortest_distance_across_A": 2.04, "interface_dipole_eV": -1.14, "alignment": "straddling (type I), with the lower conduction edge in Bi₂O₃ and the higher valence edge in Bi₂O₃"}, "standard_errors": {}, "definitions": {"valence_offset_eV": "The film's valence edge less the substrate's.", "conduction_offset_eV": "The film's conduction edge less the substrate's.", "work_of_separation_J_per_m2": "The energy to part the interface into two relaxed slabs, with the film still strained.", "shortest_distance_across_A": "The shortest distance between an atom of the substrate and one of the film.", "interface_dipole_eV": "How far joining raises the film's levels against the substrate's, from where a common vacuum level puts them."}, "search": ["the learned potential PET-MAD, with D3's dispersion, relaxed 32 placings, and has a work of separation of 1.06 J/m² for this one", "ZrO₂ ends, before relaxing and in one cell of its face, in O₂, Zr₂ at 0.9 Å, O₂ at 1.6 Å, O₂ at 3.1 Å", "Bi₂O₃ ends, before relaxing and in one cell of its face, in Bi₂O, BiO₃ at 0.6 Å, O at 0.9 Å, BiO at 1.4 Å"], "other_endings": [], "bonding": "shortest distance across 2.04 Å (O–Zr, the film's atom first); contacts within 1.17 times their covalent radii and 0.7 Å of both atoms' shortest: O–Zr 4.4 per nm² at 2.04–2.17 Å, Bi–O 2.9 per nm² at 2.14–2.18 Å, Bi–Zr 1.5 per nm² at 3.26 Å", "structure": {"cell_A": [[3.596, 6.323, 0.0], [-7.192, 6.323, 0.0], [0.0, 0.0, 56.0]], "symbols": "O O Zr Zr O O O O Zr Zr O O O O Zr Zr O O O O Zr Zr O O O O Zr Zr O O O O Zr Zr O O O O Zr Zr O O O O Zr Zr O O O O Zr Zr O O O O Zr Zr O O O O Zr Zr O O O O Zr Zr O O O O Zr Zr O O O O Zr Zr O O O O Zr Zr O O O O Zr Zr O O O O Zr Zr O O O O Zr Zr O O O O Zr Zr O O O O Zr Zr O O O O Zr Zr O O O Bi Bi O O Bi O O O Bi Bi O O O Bi O O Bi Bi O O Bi Bi O O Bi O O O Bi Bi O O O Bi O O Bi Bi O O Bi Bi O O Bi O O O Bi Bi O O O Bi O O Bi Bi O O Bi Bi O O Bi O O O Bi Bi O O O Bi O O Bi Bi O O Bi Bi O O Bi O O O Bi Bi O O O Bi O O Bi Bi O", "substrate_atoms": 126, "positions_from_the_learned_potential_A": [[-5.41, 5.76, 6.64], [-3.59, 8.58, 6.86], [-3.58, 10.9, 7.59], [-1.8, 7.64, 7.47], [-1.79, 10.02, 8.16], [-3.6, 6.44, 8.42], [-1.8, 7.86, 9.56], [-3.59, 10.62, 9.82], [-3.59, 6.61, 10.47], [-1.8, 9.74, 10.42], [-5.39, 5.74, 11.04], [-3.6, 8.49, 11.32], [-1.8, 9.93, 12.51], [-3.6, 6.35, 12.8], [-3.6, 8.65, 13.39], [-5.39, 5.49, 13.39], [-1.8, 7.79, 13.99], [-3.6, 10.53, 14.28], [-5.39, 5.66, 15.46], [-3.6, 8.39, 15.76], [-3.6, 10.7, 16.35], [-1.8, 7.53, 16.35], [-1.8, 9.84, 16.94], [-3.6, 12.57, 17.24], [-1.8, 7.7, 18.42], [-3.6, 10.44, 18.72], [-3.6, 6.42, 19.31], [-1.8, 9.58, 19.31], [-5.39, 5.56, 19.9], [-3.6, 8.3, 20.2], [-1.76, 9.75, 21.38], [-3.62, 12.47, 21.69], [-3.6, 8.39, 22.26], [-5.41, 5.32, 22.28], [-1.79, 7.6, 22.9], [-3.62, 10.29, 23.1], [-5.43, 5.46, 24.32], [-3.64, 8.02, 24.75], [-3.64, 10.57, 25.09], [-1.9, 7.27, 25.47], [-1.9, 9.64, 25.89], [-3.64, 12.27, 26.19], [1.78, 5.76, 6.64], [0.0, 2.26, 6.86], [0.02, 4.58, 7.59], [-5.4, 7.64, 7.47], [1.8, 3.7, 8.16], [-0.01, 0.11, 8.42], [-5.4, 7.86, 9.56], [0.0, 4.3, 9.82], [0.0, 0.29, 10.47], [1.8, 3.41, 10.42], [1.8, 5.74, 11.04], [-0.0, 2.17, 11.32], [1.8, 3.61, 12.51], [0.0, 0.02, 12.8], [0.0, 2.33, 13.39], [1.8, 5.49, 13.39], [-5.39, 7.79, 13.99], [0.0, 4.21, 14.28], [1.8, 5.66, 15.46], [0.0, 2.07, 15.76], [0.0, 4.37, 16.35], [-5.39, 7.53, 16.35], [1.8, 3.52, 16.94], [0.0, 6.25, 17.24], [-5.39, 7.7, 18.42], [0.0, 4.11, 18.72], [-0.0, 0.09, 19.31], [1.8, 3.26, 19.31], [1.8, 5.56, 19.9], [-0.0, 1.97, 20.2], [1.77, 3.44, 21.36], [-0.01, 6.15, 21.69], [-0.01, 2.1, 22.25], [1.78, 5.3, 22.27], [-5.4, 7.58, 22.77], [-0.01, 3.98, 23.15], [1.78, 5.51, 24.32], [0.04, 1.81, 24.74], [-0.0, 4.08, 25.18], [-5.45, 7.26, 25.48], [1.83, 3.36, 25.86], [0.25, 5.69, 26.5], [-1.82, 5.76, 6.64], [0.0, 8.58, 6.86], [-3.58, 4.58, 7.59], [1.79, 7.64, 7.47], [-1.79, 3.7, 8.16], [-0.01, 6.44, 8.42], [1.79, 7.86, 9.56], [-3.59, 4.3, 9.82], [0.0, 6.61, 10.47], [-1.8, 3.41, 10.42], [-1.8, 5.74, 11.04], [-0.0, 8.49, 11.32], [-1.8, 3.61, 12.51], [0.0, 6.35, 12.8], [0.0, 8.65, 13.39], [-1.8, 5.49, 13.39], [1.8, 7.79, 13.99], [-3.6, 4.21, 14.28], [-1.8, 5.66, 15.46], [0.0, 8.39, 15.76], [-3.6, 4.37, 16.35], [1.8, 7.53, 16.35], [-1.8, 3.52, 16.94], [-3.6, 6.25, 17.24], [1.8, 7.7, 18.42], [-3.6, 4.11, 18.72], [0.0, 6.42, 19.31], [-1.8, 3.26, 19.31], [-1.8, 5.56, 19.9], [0.0, 8.3, 20.2], [-1.8, 3.45, 21.37], [-3.57, 6.11, 21.72], [-0.01, 8.41, 22.22], [-1.78, 5.29, 22.34], [1.77, 7.65, 22.87], [-3.54, 3.92, 23.22], [-1.69, 5.46, 24.45], [-0.04, 8.01, 25.0], [-3.61, 3.95, 25.21], [1.88, 7.31, 25.54], [-1.78, 3.2, 25.81], [-3.65, 5.72, 26.24], [-3.32, 9.32, 49.36], [-5.16, 8.13, 49.25], [2.51, 5.13, 49.24], [-0.22, 9.51, 49.01], [0.97, 6.48, 48.66], [-3.28, 5.34, 48.63], [0.97, 3.52, 48.78], [-6.71, 6.63, 48.49], [-1.94, 7.01, 47.88], [-1.9, 2.26, 48.11], [-1.93, 9.14, 47.77], [-1.82, 4.43, 47.5], [-4.25, 11.02, 47.15], [-4.89, 8.04, 47.07], [-0.29, 6.12, 46.85], [-4.48, 5.16, 46.89], [0.26, 8.25, 46.55], [-6.4, 6.32, 46.41], [1.36, 3.46, 46.19], [-0.5, 1.86, 46.12], [-1.62, 6.1, 44.88], [-3.53, 4.63, 44.85], [-2.98, 8.02, 44.7], [1.31, 6.11, 44.51], [-4.71, 9.4, 44.33], [-1.75, 1.98, 44.27], [-4.51, 6.38, 44.24], [-1.58, 9.71, 43.92], [-0.31, 3.64, 43.55], [-3.91, 11.55, 43.39], [-0.31, 5.79, 43.14], [-0.32, 1.05, 42.98], [-2.64, 7.63, 42.6], [-3.31, 4.64, 42.29], [1.12, 2.71, 42.26], [0.48, 7.93, 42.2], [1.67, 4.92, 42.0], [-1.21, 9.33, 41.81], [-4.25, 6.44, 41.67], [-2.67, 11.23, 41.52], [-0.11, 2.79, 40.4], [1.47, 7.58, 40.25], [-1.57, 4.68, 40.12], [-4.45, 9.1, 39.93], [-3.27, 6.08, 39.73], [-3.91, 11.31, 39.67], [-3.07, 3.06, 39.64], [-0.14, 6.39, 39.33], [-6.06, 6.64, 38.95], [-2.47, 8.23, 38.79], [1.12, 2.47, 38.54], [-2.48, 10.38, 38.38], [-1.2, 4.31, 38.0], [1.72, 7.64, 37.69], [-4.63, 5.71, 37.66], [1.92, 4.62, 37.6], [-4.09, 7.92, 37.41], [0.23, 6.01, 37.21], [-2.82, 3.12, 37.08], [-1.23, 7.91, 36.93], [-5.86, 5.8, 35.81], [-4.28, 10.59, 35.65], [-0.14, 1.36, 35.53], [-3.01, 5.78, 35.33], [-1.83, 2.76, 35.14], [-2.47, 7.99, 35.08], [1.97, 6.06, 35.04], [1.3, 3.07, 34.73], [-1.03, 9.65, 34.36], [-1.03, 4.91, 34.19], [-4.63, 5.47, 33.95], [-1.04, 7.06, 33.78], [0.23, 0.99, 33.41], [-4.03, 10.65, 33.1], [0.4, 8.72, 33.07], [-3.7, 7.74, 33.07], [-2.65, 4.62, 32.81], [-5.58, 8.99, 32.62], [2.19, 6.07, 32.4], [0.27, 4.53, 32.42], [-0.77, 8.77, 31.22], [-2.77, 7.1, 31.32], [-2.3, 10.72, 31.01], [-1.54, 2.09, 30.43], [3.1, 5.55, 30.47], [-1.05, 4.35, 30.38], [-3.46, 8.76, 30.13], [-4.7, 6.26, 30.83], [0.19, 6.1, 29.57], [0.18, 1.27, 29.07], [0.25, 8.37, 29.18], [0.47, 3.42, 29.18], [-1.79, 10.6, 28.85], [-2.07, 7.53, 27.54], [1.5, 5.18, 28.21], [-2.47, 4.11, 28.68], [2.02, 7.49, 27.71], [-3.77, 5.8, 28.4], [-3.27, 9.2, 28.02], [-5.27, 7.52, 27.48]], "relaxed_positions_A": [[-5.41, 5.76, 6.64], [-3.59, 8.58, 6.86], [-3.58, 10.9, 7.59], [-1.8, 7.64, 7.47], [-1.79, 10.02, 8.16], [-3.6, 6.44, 8.42], [-1.8, 7.86, 9.56], [-3.59, 10.62, 9.82], [-3.59, 6.61, 10.47], [-1.8, 9.74, 10.42], [-5.39, 5.74, 11.04], [-3.6, 8.49, 11.32], [-1.8, 9.93, 12.51], [-3.6, 6.35, 12.8], [-3.6, 8.65, 13.39], [-5.39, 5.49, 13.39], [-1.8, 7.79, 13.99], [-3.6, 10.53, 14.28], [-5.39, 5.66, 15.46], [-3.6, 8.39, 15.76], [-3.6, 10.7, 16.35], [-1.8, 7.53, 16.35], [-1.8, 9.84, 16.94], [-3.6, 12.57, 17.24], [-1.8, 7.7, 18.42], [-3.6, 10.44, 18.72], [-3.6, 6.42, 19.31], [-1.8, 9.58, 19.31], [-5.39, 5.56, 19.9], [-3.6, 8.3, 20.2], [-1.76, 9.74, 21.38], [-3.61, 12.47, 21.67], [-3.59, 8.38, 22.26], [-5.41, 5.32, 22.28], [-1.77, 7.6, 22.93], [-3.62, 10.29, 23.1], [-5.47, 5.48, 24.32], [-3.64, 7.99, 24.73], [-3.62, 10.6, 25.09], [-1.87, 7.29, 25.43], [-1.88, 9.62, 25.83], [-3.62, 12.27, 26.23], [1.78, 5.76, 6.64], [0.0, 2.26, 6.86], [0.02, 4.58, 7.59], [-5.4, 7.64, 7.47], [1.8, 3.7, 8.16], [-0.01, 0.11, 8.42], [-5.4, 7.86, 9.56], [0.0, 4.3, 9.82], [0.0, 0.29, 10.47], [1.8, 3.41, 10.42], [1.8, 5.74, 11.04], [-0.0, 2.17, 11.32], [1.8, 3.61, 12.51], [0.0, 0.02, 12.8], [0.0, 2.33, 13.39], [1.8, 5.49, 13.39], [-5.39, 7.79, 13.99], [0.0, 4.21, 14.28], [1.8, 5.66, 15.46], [0.0, 2.07, 15.76], [0.0, 4.37, 16.35], [-5.39, 7.53, 16.35], [1.8, 3.52, 16.94], [0.0, 6.25, 17.24], [-5.39, 7.7, 18.42], [0.0, 4.11, 18.72], [0.0, 0.09, 19.31], [1.8, 3.26, 19.31], [1.8, 5.56, 19.9], [0.0, 1.97, 20.2], [1.77, 3.44, 21.36], [-0.02, 6.16, 21.68], [-0.0, 2.1, 22.25], [1.79, 5.31, 22.27], [-5.4, 7.58, 22.75], [0.01, 3.99, 23.16], [1.81, 5.53, 24.34], [0.04, 1.8, 24.73], [0.02, 4.08, 25.19], [-5.43, 7.26, 25.5], [1.84, 3.34, 25.85], [0.29, 5.68, 26.51], [-1.82, 5.76, 6.64], [0.0, 8.58, 6.86], [-3.58, 4.58, 7.59], [1.79, 7.64, 7.47], [-1.79, 3.7, 8.16], [-0.01, 6.44, 8.42], [1.79, 7.86, 9.56], [-3.59, 4.3, 9.82], [0.0, 6.61, 10.47], [-1.8, 3.41, 10.42], [-1.8, 5.74, 11.04], [-0.0, 8.49, 11.32], [-1.8, 3.61, 12.51], [0.0, 6.35, 12.8], [0.0, 8.65, 13.39], [-1.8, 5.49, 13.39], [1.8, 7.79, 13.99], [-3.6, 4.21, 14.28], [-1.8, 5.66, 15.46], [0.0, 8.39, 15.76], [-3.6, 4.37, 16.35], [1.8, 7.53, 16.35], [-1.8, 3.52, 16.94], [-3.6, 6.25, 17.24], [1.8, 7.7, 18.42], [-3.6, 4.11, 18.72], [0.0, 6.42, 19.31], [-1.8, 3.26, 19.31], [-1.8, 5.56, 19.9], [0.0, 8.3, 20.2], [-1.8, 3.45, 21.38], [-3.56, 6.11, 21.72], [0.0, 8.41, 22.22], [-1.77, 5.29, 22.35], [1.78, 7.63, 22.83], [-3.55, 3.93, 23.23], [-1.7, 5.45, 24.47], [-0.01, 8.01, 24.99], [-3.57, 3.94, 25.22], [1.9, 7.3, 25.58], [-1.75, 3.19, 25.83], [-3.72, 5.69, 26.26], [-3.38, 9.34, 49.34], [-5.22, 8.15, 49.24], [2.46, 5.15, 49.23], [-0.27, 9.53, 49.0], [0.92, 6.49, 48.65], [-3.33, 5.36, 48.62], [0.92, 3.54, 48.77], [-6.76, 6.65, 48.47], [-2.0, 7.03, 47.86], [-1.95, 2.28, 48.1], [-1.98, 9.16, 47.76], [-1.87, 4.45, 47.49], [-4.3, 11.04, 47.14], [-4.94, 8.05, 47.05], [-0.34, 6.13, 46.83], [-4.53, 5.18, 46.88], [0.2, 8.27, 46.54], [-6.45, 6.34, 46.4], [1.3, 3.48, 46.17], [-0.55, 1.88, 46.1], [-1.68, 6.12, 44.87], [-3.58, 4.65, 44.84], [-3.03, 8.03, 44.68], [1.25, 6.12, 44.5], [-4.76, 9.42, 44.32], [-1.8, 2.0, 44.26], [-4.56, 6.4, 44.22], [-1.63, 9.73, 43.91], [-0.36, 3.66, 43.54], [-3.96, 11.57, 43.37], [-0.36, 5.81, 43.13], [-0.37, 1.07, 42.96], [-2.69, 7.65, 42.59], [-3.36, 4.66, 42.28], [1.07, 2.73, 42.25], [0.43, 7.95, 42.18], [1.61, 4.94, 41.99], [-1.26, 9.35, 41.79], [-4.31, 6.46, 41.66], [-2.72, 11.25, 41.51], [-0.16, 2.81, 40.39], [1.42, 7.6, 40.24], [-1.63, 4.7, 40.11], [-4.5, 9.12, 39.91], [-3.32, 6.1, 39.72], [-3.96, 11.33, 39.66], [-3.12, 3.08, 39.63], [-0.19, 6.41, 39.31], [-6.11, 6.66, 38.94], [-2.52, 8.25, 38.78], [1.07, 2.49, 38.53], [-2.53, 10.4, 38.37], [-1.26, 4.33, 37.99], [1.67, 7.66, 37.68], [-4.68, 5.73, 37.65], [1.87, 4.63, 37.59], [-4.14, 7.94, 37.39], [0.18, 6.03, 37.2], [-2.87, 3.14, 37.06], [-1.29, 7.93, 36.91], [-5.91, 5.82, 35.79], [-4.33, 10.61, 35.64], [-0.19, 1.38, 35.51], [-3.06, 5.8, 35.32], [-1.88, 2.78, 35.12], [-2.52, 8.01, 35.06], [1.91, 6.08, 35.03], [1.25, 3.09, 34.72], [-1.08, 9.67, 34.34], [-1.08, 4.93, 34.18], [-4.68, 5.49, 33.93], [-1.09, 7.08, 33.77], [0.18, 1.01, 33.39], [-4.08, 10.67, 33.08], [0.35, 8.74, 33.05], [-3.75, 7.77, 33.05], [-2.71, 4.65, 32.79], [-5.63, 9.01, 32.61], [2.14, 6.09, 32.38], [0.21, 4.53, 32.4], [-0.79, 8.79, 31.19], [-2.83, 7.09, 31.32], [-2.33, 10.73, 30.99], [-1.56, 2.08, 30.45], [3.06, 5.55, 30.47], [-1.09, 4.34, 30.38], [-3.46, 8.77, 30.1], [-4.76, 6.3, 30.82], [0.19, 6.1, 29.59], [0.21, 1.28, 29.1], [0.23, 8.35, 29.2], [0.46, 3.43, 29.2], [-1.81, 10.63, 28.84], [-2.07, 7.52, 27.5], [1.51, 5.19, 28.25], [-2.48, 4.08, 28.63], [2.04, 7.47, 27.74], [-3.77, 5.78, 28.4], [-3.28, 9.18, 28.0], [-5.25, 7.56, 27.51]], "largest_force_eV_per_A": 0.073}, "notes_on_the_results": {"warnings": ["The comparison with measurements had no search of the whole zone, and took every spin–orbit shift from r²SCAN, so it doesn't test how the edges of Bi₂O₃ are found here."]}, "run_times": ["structure search with the learned potential PET-MAD and D3 (226 atoms): 642 s on 16 vCPUs (AMD EPYC).", "r²SCAN+rVV10 potentials and edges of a bulk crystal in our DFT code, 2 runs (6 to 20 atoms): 4 to 8 s each on 16 vCPUs (AMD EPYC).", "HSE06 band edges of a bulk crystal in our DFT code (6 atoms): 6 s on 16 vCPUs (AMD EPYC).", "HSE06 band edges of a bulk crystal in our DFT code (20 atoms): 19 s on 60 vCPUs (Intel Xeon).", "r²SCAN+rVV10 relaxation of a slab in our DFT code, 3 runs (100 to 226 atoms): 62 to 1,177 s each on 16 vCPUs (AMD EPYC, Intel Xeon).", "r²SCAN+rVV10 single point of a slab in our DFT code, 3 runs (100 to 226 atoms): 61 to 276 s each on 16 vCPUs (AMD EPYC, Intel Xeon).", "HSE06 band edges of ZrO₂, at listed points and over the zone, in our DFT code (6 atoms): 6 s on 16 vCPUs (Intel Xeon).", "HSE06 band edges of Bi₂O₃, at listed points and over the zone, in our DFT code (20 atoms): 18 s on 16 vCPUs (AMD EPYC).", "HSE06 band edges of Bi₂O₃ over the zone, without and with spin–orbit coupling, each started from r²SCAN, in our DFT code (20 atoms): 169 s on 16 vCPUs (Intel Xeon)."]}